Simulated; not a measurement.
{"property": "nucleation of a metal on a surface: a small cluster, flat against heaped", "metal": "Re", "atoms": 2, "substrate": "bare β-Mo₂N(001)", "series": ["Re clusters on bare β-Mo₂N(001), by the number of atoms", "Clusters of 2 atoms on bare β-Mo₂N(001), by the metal", "Clusters of 2 Re atoms, by the substrate"], "slab": "The slab was cut from the bulk crystal, with 4 atomic layers. The lowest 2 are held at the bulk's places. Its cell has 96 atoms. In r²SCAN+rVV10 this slab is slightly lower with weak magnetic moments, which may be an artefact of the functional.", "method": "Plane-wave PAW DFT, with a dipole correction, a 3×3 k-mesh and 0.15 eV of Gaussian smearing, from which the energies are extrapolated to none. PBEsol (cutoff 510 eV) chose the structures. r²SCAN+rVV10 (510 eV) and RPBE (510 eV) relaxed those again wherever they give a value, with no wider search. All are on r²SCAN+rVV10's lattice. In the DFT code each final energy had a search for lower electronic states with collinear spins, which doesn't try every magnetic order. There is no spin–orbit, zero-point or thermal term, and no vibrations were calculated. The free atom is in each method's lowest state, which needn't be the real atom's.", "search": "The learned potentials PET-MAD-S v1.6.0 and PET-OMat-S v1.0.0 (with D3) and a third one relaxed 350 random, grown and altered starts, and any that split or came within 4.3 Å of its periodic image was dropped. PBEsol at 450 eV on a 2×2 k-mesh shifted off Γ began to relax 11 of their low structures, and went on with 5, of which 3 had the full settings. A potential also chose some of the relaxations' steps, but every structure here ends on DFT's own forces (at most 0.06 eV/Å, or 0.08 in the other relaxed methods).", "definitions": "A cluster is heaped if an atom sits on top of others, or stands over 1.2 Å above one and clearly further from the slab, so an upright one counts. Any other is called flat, and can be tilted, puckered or even three-dimensional. Either may be a saddle. One under which a bond of the slab has parted counts apart, as reacted. Reactions, alloying and defects weren't searched for. But for their difference, the energies are of the lower of flat and heaped, and a positive binding is a gain.", "known_errors": "This method missed our own marks against measurements. In r²SCAN+rVV10, dimers' binding on metals had a median error of 47% (0.09 eV; always guessing the measured median gives 34%), too strong in 6 of 14, with the right sign in 10 of 11 changes over 0.1 eV. Lone atoms' binding, nearly all on metals, had a median error of 26% (0.53 eV; always guessing the measured median gives 15%), too strong in 21 of 26, with the right sign in 48 of 62 changes over 0.1 eV. Whether the flat cluster of six is the lower gave the observed wetting in 50 of 59 pairs, and wrongly said 'wets' in 9 and 'does not wet' in 0, while guessing that metals alone are wetted gets 50. No nitride, silica or passivated face was among these. A search of twice the effort from another seed, on 25 random pairs of this sort, ended over 0.1 eV lower for 8 of 129 structures and as much higher for 1 (by at most 1.2 eV, or 11% of that one's binding against free atoms). It found 6 forms that the first hadn't, and missed 3. With a denser mesh (and a metal one layer thicker) or a wider sheet, the binding per atom of 12 clusters of four against free atoms moved by at most 0.09 eV (2%). Heaped less flat moved by at most 0.11 eV (10% of its mean size), but for one case whose new search missed the lowest heap, by 2.0 eV.", "doubts": ["Some of these results are doubtful; see the notes after them."], "energies_eV": {"binding per atom, against lone adatoms": {"PBEsol": 0.27, "r²SCAN+rVV10": 0.33}, "binding of the last atom, against a lone adatom": {"PBEsol": 0.55, "r²SCAN+rVV10": 0.66}, "energy per atom over the bulk metal": {"PBEsol": 2.48, "r²SCAN+rVV10": 2.51}, "binding per atom, against free atoms": {"PBEsol": 6.3, "r²SCAN+rVV10": 5.45}}, "agreement_on_the_sign": {"binding per atom, against lone adatoms": "all 2 methods agree"}, "changes_of_form": ["In RPBE the flat cluster reacted with the surface."], "forms_not_found": {"heaped": "The potentials' search gave no heaped structure, so DFT tried none."}, "reacted_over_the_lowest_intact_in_PBEsol_eV": -1.47, "structures_in_PBEsol": {"surface_cell_ang": [[12.01, 0.0], [0.0, 12.01]], "flat": {"shape": "a line", "raised_atoms": 0, "distances_between_neighbours_ang": [2.43], "each_atom's_nearest_in_the_slab_ang": ["Mo 2.49, Mo 2.53, Mo 2.58, Mo 2.76", "N 1.94"], "heights_over_the_clean_slab's_highest_atom_but_H_ang": [1.16, 1.46], "largest_move_of_a_slab_atom_but_H_ang": 0.45, "bader_charge_e": -0.33, "atoms'_Hirshfeld_moments_muB": [0.5, 0.2], "moment_of_the_cell_muB": 0.8, "work_function_eV": 4.1, "binding_within_the_cluster_lifted_off_and_frozen_eV": 3.11, "binding_of_that_frozen_cluster_to_the_slab_eV": 9.5, "distance_to_its_periodic_image_ang": 9.6, "atoms_from_its_middle_ang": ["Re -0.18 -1.19 -0.15", "Re 0.18 1.19 0.15"], "nearest_slab_atoms_ang": ["N -0.36 2.38 -1.28", "Mo 1.58 0.40 -1.56", "Mo -1.71 -2.51 -1.61", "Mo 1.43 -2.54 -1.57", "Mo -1.69 0.42 -1.49", "N -0.13 -4.07 -1.35", "Mo 1.41 3.53 -1.56", "Mo -0.15 -1.00 -3.32", "N -3.25 -1.01 -1.39"]}, "reacted": {"shape": "a line", "distances_between_neighbours_ang": [3.06], "each_atom's_nearest_in_the_slab_ang": ["N 1.91", "N 1.91"], "heights_over_the_clean_slab's_highest_atom_but_H_ang": [1.17, 1.17], "slab_bonds_parted": {"Mo–N": 6}, "largest_move_of_a_slab_atom_but_H_ang": 1.66, "bader_charge_e": 0.0, "atoms'_Hirshfeld_moments_muB": [0.0, 0.0], "moment_of_the_cell_muB": 0.0, "work_function_eV": 4.24, "distance_to_its_periodic_image_ang": 10.1, "atoms_from_its_middle_ang": ["Re -1.08 1.08 0.00", "Re 1.08 -1.08 0.00"], "nearest_slab_atoms_ang": ["N 2.98 -1.31 -0.10", "N -1.31 2.98 -0.10", "Mo 0.22 0.22 -1.76", "Mo -2.85 0.09 -1.41", "Mo 0.09 -2.85 -1.41", "Mo 0.20 3.25 -1.39", "Mo 3.25 0.20 -1.39", "Mo 3.26 -2.73 -1.42", "Mo -2.73 3.26 -1.42"]}}, "lone_adatom": {"binding_against_the_free_atom_eV": {"PBEsol": 6.03, "r²SCAN+rVV10": 5.12, "RPBE": 4.29}, "in_PBEsol": {"each_atom's_nearest_in_the_slab_ang": ["Mo 2.47, Mo 2.47, Mo 2.52, Mo 2.52"], "heights_over_the_clean_slab's_highest_atom_but_H_ang": [1.04], "largest_move_of_a_slab_atom_but_H_ang": 0.12, "bader_charge_e": -0.48, "atoms'_Hirshfeld_moments_muB": [0.0], "moment_of_the_cell_muB": 0.0, "work_function_eV": 3.89}}, "free_atom's_unpaired_electrons": {"PBEsol": 5.0, "r²SCAN+rVV10": 5.0, "RPBE": 5.0}, "bulk_metal_cohesive_energy_eV": {"PBEsol": 8.79, "r²SCAN+rVV10": 7.96, "RPBE": 7.05}, "clean_slab_in_PBEsol": {"work_function_eV": 3.91}, "notes_on_the_results": {"doubts": ["With 1 and 2 Re a reacted structure lies lower in PBEsol, so the intact ones that the energies use are only metastable.", "The clean slab is magnetic in r²SCAN+rVV10, which may be an artefact, and the energies there include whatever of that magnetism the metal quenches."]}, "run_times": ["relaxations with a learned potential, and not DFT, 5 runs (97 to 98 atoms): 1 to 16 s each on one shared H100.", "search for a cluster's structures on the learned potential PET-MAD-S v1.6.0, 2 runs (97 to 98 atoms): 256 to 498 s each on 8 vCPUs (AMD EPYC).", "search for a cluster's structures on the learned potential PET-OMat-S v1.0.0, 2 runs (97 to 98 atoms): 162 to 377 s each on 8 vCPUs (AMD EPYC).", "PBEsol points of a first look at a cluster, in the DFT code, 7 runs (97 to 98 atoms): 99 to 271 s each on 16 vCPUs (AMD EPYC, AMD EPYC 9755, Intel Xeon).", "PBEsol points of a first look at a cluster (first steps chosen on PET-MAD-S v1.6.0, corrected to them), in the DFT code, 5 runs (97 to 98 atoms): 155 to 470 s each on 16 vCPUs (AMD EPYC, Intel Xeon 6975P-C, Intel Xeon Platinum 8259CL).", "PBEsol points of a first look at a cluster (first steps chosen on PET-OMat-S v1.0.0, corrected to them), in the DFT code, 6 runs (97 to 98 atoms): 136 to 360 s each on 16 vCPUs (AMD EPYC, Intel Xeon, Intel Xeon 6975P-C, Intel Xeon Platinum 8488C).", "PBEsol points that relax a cluster (first steps chosen on PET-OMat-S v1.0.0, corrected to them), in the DFT code (98 atoms): 288 s on 16 vCPUs (AMD EPYC).", "PBEsol points that relax a cluster (first steps chosen on PET-MAD-S v1.6.0, corrected to them), in the DFT code, 2 runs (97 to 98 atoms): 120 to 219 s each on 8 vCPUs (AMD EPYC).", "PBEsol points that relax a cluster (first steps chosen on PET-MAD-S v1.6.0, corrected to them), in the DFT code (98 atoms): 326 s on 16 vCPUs (AMD EPYC).", "PBEsol points that relax a cluster, in the DFT code, 2 runs (97 to 98 atoms): 195 to 854 s each on 8 vCPUs (AMD EPYC, Intel Xeon).", "PBEsol points that relax a cluster (first steps chosen on PET-OMat-S v1.0.0, corrected to them), in the DFT code, 3 runs (97 to 98 atoms): 66 to 429 s each on 8 vCPUs (AMD EPYC, Intel Xeon).", "PBEsol points that relax a cluster, with the search for lower states (first steps chosen on PET-OMat-S v1.0.0, corrected to them), in the DFT code, 4 runs (97 to 98 atoms): 276 to 680 s each on 32 vCPUs (AMD EPYC).", "PBEsol points that relax a cluster, with the search for lower states (first steps chosen on PET-MAD-S v1.6.0, corrected to them), in the DFT code, 2 runs (97 to 98 atoms): 316 to 700 s each on 32 vCPUs (AMD EPYC).", "r²SCAN+rVV10 points that relax a cluster, with the search for lower states (first steps chosen on PET-MAD-S v1.6.0, corrected to them), in the DFT code (98 atoms): 4,501 s on 32 vCPUs (Intel Xeon).", "RPBE points that relax a cluster, with the search for lower states (first steps chosen on PET-MAD-S v1.6.0, corrected to them), in the DFT code (98 atoms): 1,470 s on 32 vCPUs (AMD EPYC).", "PBEsol single points of a cluster lifted off its slab, with the search for lower states, in the DFT code (2 atoms): 36 s on 8 vCPUs (Intel Xeon).", "r²SCAN+rVV10 relaxation of a clean slab (96 atoms): 4,029 s on 16 vCPUs (AMD EPYC).", "PBEsol relaxation of a clean slab, 2 runs (96 atoms): 168 to 531 s each on 16 vCPUs (AMD EPYC).", "test of whether clusters break a slab's bonds, on the learned potential PET-MAD-S v1.6.0 (100 atoms): 154 s on 4 vCPUs (AMD EPYC).", "test of whether clusters break a slab's bonds, on the learned potential PET-OMat-S v1.0.0 (100 atoms): 128 s on 4 vCPUs (AMD EPYC).", "drawing of a cluster's random starts, 14 runs (97 to 102 atoms): 3 to 5 s each on 4 vCPUs (AMD EPYC, Intel Xeon).", "r²SCAN+rVV10 points that relax a cluster, with the search for lower states (first steps chosen on PET-OMat-S v1.0.0, corrected to them), in the DFT code (97 atoms): 1,708 s on 32 vCPUs (AMD EPYC).", "RPBE relaxation of a clean slab, 2 runs (96 atoms): 236 to 641 s each on 16 vCPUs (AMD EPYC).", "RPBE points that relax a cluster, with the search for lower states (first steps chosen on PET-OMat-S v1.0.0, corrected to them), in the DFT code (97 atoms): 1,156 s on 32 vCPUs (AMD EPYC).", "PBEsol single point of a clean slab, with the search for lower states, in the DFT code (96 atoms): 425 s on 16 vCPUs (AMD EPYC).", "PBEsol states of a free atom in the DFT code (1 atoms): 14 s on 8 vCPUs (AMD EPYC).", "PBEsol relaxation of a bulk metal in the DFT code (2 atoms): 11 s on 8 vCPUs (AMD EPYC).", "r²SCAN+rVV10 single point of a clean slab, with the search for lower states, in the DFT code (96 atoms): 1,066 s on 16 vCPUs (AMD EPYC).", "r²SCAN+rVV10 states of a free atom in the DFT code (1 atoms): 32 s on 8 vCPUs (AMD EPYC).", "r²SCAN+rVV10 relaxation of a bulk metal in the DFT code (2 atoms): 18 s on 8 vCPUs (AMD EPYC).", "RPBE single point of a clean slab, with the search for lower states, in the DFT code (96 atoms): 553 s on 16 vCPUs (AMD EPYC).", "RPBE states of a free atom in the DFT code (1 atoms): 13 s on 8 vCPUs (AMD EPYC).", "RPBE relaxation of a bulk metal in the DFT code (2 atoms): 11 s on 8 vCPUs (AMD EPYC)."]}